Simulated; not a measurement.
{"material": "amorphous Si₉₅Sc₅ oxynitride with 12% N", "family": "silicate, aluminate and oxynitride glasses", "design": {"Al": 0, "Mg": 0, "Sr": 0, "La": 0, "Y": 0, "Sc": 5, "Ta": 0, "Ti": 0, "nitrogen": 12}, "nominal_atomic_percent": {"Si": 33.18, "Sc": 1.75, "O": 57.27, "N": 7.81}, "method": "One small cell of this glass, which a learned potential quenched from the melt. r²SCAN in the DFT code relaxed the atoms without spin, in a cell whose volume the potential had set, and HSE06 was run on the result. A gap lies between a cell's highest filled and lowest empty levels at Γ, so tail and defect states count. The formation energy is from the elements' crystals and O₂ and N₂ molecules, with no correction. The quench is many orders of magnitude faster than any real melt's, and the glass has no hydrogen or pores, so a deposited film may be denser or lighter. This composition may crystallise, unmix or lose nitrogen when it is really melted.", "check_against_measurements": "None of these values has been checked against measurements.", "atoms_in_the_cell": {"N": 7, "O": 47, "Sc": 1, "Si": 28}, "shows_crystalline_order": false, "formation_energy_ev_per_atom": -2.64, "r2scan_gap_ev": 4.175, "hse06_gap_ev": 5.372, "relaxation": {"converged": true, "steps": 7, "energy_change_ev": -0.097, "largest_force_left_ev_per_angstrom": 0.048}, "structure_from_the_learned_potential": {"cubic_cell_side_angstrom": 10.555, "positions_angstrom": {"N": [[3.287, 4.603, 3.008], [3.074, 7.342, 10.08], [3.472, 7.026, 4.623], [2.666, 3.191, 8.516], [2.34, 4.8, 0.405], [2.478, 7.342, 7.153], [8.263, 9.688, 5.0]], "O": [[1.222, 7.611, 1.411], [5.305, 2.842, 9.556], [4.121, 2.278, 4.437], [9.285, 2.916, 5.12], [6.056, 0.718, 5.404], [2.699, 9.14, 3.05], [7.227, 6.81, 5.325], [7.765, 2.332, 2.988], [5.194, 9.169, 4.241], [1.646, 2.079, 0.323], [8.738, 9.869, 9.122], [1.799, 9.35, 8.225], [10.009, 2.284, 1.693], [0.837, 4.93, 7.391], [6.298, 10.416, 9.709], [1.225, 2.68, 6.107], [6.569, 3.191, 5.213], [1.795, 2.141, 2.997], [5.027, 6.501, 6.792], [4.262, 9.474, 0.538], [7.511, 7.048, 2.572], [0.038, 0.663, 4.646], [0.947, 10.477, 1.643], [4.415, 8.913, 8.556], [8.087, 4.822, 3.842], [6.675, 4.924, 9.209], [6.341, 8.936, 6.545], [3.073, 4.766, 6.214], [9.067, 5.436, 8.333], [8.2, 6.585, 10.541], [4.73, 2.339, 6.997], [7.27, 7.179, 8.029], [3.924, 7.003, 2.012], [0.57, 6.391, 9.688], [7.82, 9.016, 0.916], [3.916, 0.819, 9.104], [2.746, 9.485, 5.584], [3.934, 2.672, 1.686], [5.603, 5.664, 3.652], [0.115, 9.027, 6.118], [0.03, 8.846, 3.444], [0.202, 3.813, 9.6], [9.72, 1.124, 7.027], [5.837, 7.422, 0.411], [7.522, 3.388, 0.615], [8.124, 0.922, 0.668], [5.173, 4.741, 0.775]], "Sc": [[8.876, 9.962, 7.215]], "Si": [[8.38, 2.266, 1.479], [3.587, 8.751, 4.361], [4.734, 10.105, 9.634], [7.788, 6.054, 9.061], [1.235, 9.007, 2.331], [0.939, 1.569, 1.702], [6.533, 9.759, 5.123], [10.371, 1.875, 5.759], [9.921, 9.71, 4.654], [4.294, 7.829, 0.652], [2.956, 8.175, 8.595], [7.342, 7.496, 1.023], [4.069, 6.062, 3.355], [1.977, 3.829, 7.022], [6.198, 3.913, 10.356], [6.426, 7.307, 6.66], [3.712, 4.283, 1.334], [7.771, 10.188, 10.352], [1.69, 8.828, 6.655], [1.76, 6.511, 0.24], [0.021, 5.18, 8.743], [5.351, 2.149, 5.512], [3.498, 6.353, 6.214], [7.933, 3.275, 4.31], [7.125, 6.112, 3.85], [1.741, 3.436, 9.998], [4.166, 2.312, 8.525], [3.256, 2.864, 3.197]]}}, "structure_relaxed_by_dft": {"cubic_cell_side_angstrom": 10.555, "positions_angstrom": {"N": [[3.307, 4.584, 2.989], [3.073, 7.35, 10.083], [3.464, 7.036, 4.623], [2.659, 3.193, 8.518], [2.341, 4.8, 0.399], [2.497, 7.348, 7.151], [8.267, 9.711, 5.063]], "O": [[1.221, 7.614, 1.419], [5.323, 2.838, 9.529], [4.12, 2.259, 4.399], [9.254, 2.913, 5.145], [6.035, 0.695, 5.434], [2.702, 9.144, 3.043], [7.226, 6.811, 5.313], [7.774, 2.326, 2.991], [5.207, 9.169, 4.212], [1.644, 2.071, 0.307], [8.754, 9.842, 9.16], [1.803, 9.359, 8.21], [10.011, 2.282, 1.687], [0.861, 4.959, 7.411], [6.308, 10.41, 9.699], [1.211, 2.713, 6.096], [6.543, 3.171, 5.19], [1.791, 2.132, 2.981], [5.029, 6.459, 6.784], [4.286, 9.472, 0.553], [7.514, 7.034, 2.572], [0.021, 0.677, 4.654], [0.934, 10.472, 1.644], [4.405, 8.923, 8.573], [8.067, 4.81, 3.837], [6.692, 4.921, 9.199], [6.274, 8.903, 6.532], [3.074, 4.753, 6.2], [9.085, 5.464, 8.337], [8.207, 6.616, 10.528], [4.698, 2.33, 6.98], [7.261, 7.174, 8.015], [3.915, 6.993, 2.002], [0.587, 6.42, 9.685], [7.79, 9.021, 0.955], [3.91, 0.823, 9.119], [2.756, 9.489, 5.573], [3.899, 2.665, 1.641], [5.585, 5.685, 3.646], [0.129, 9.059, 6.125], [0.027, 8.858, 3.458], [0.201, 3.834, 9.611], [9.766, 1.169, 7.069], [5.839, 7.397, 0.407], [7.536, 3.384, 0.61], [8.113, 0.914, 0.686], [5.182, 4.711, 0.764]], "Sc": [[9.007, 9.986, 7.276]], "Si": [[8.383, 2.261, 1.482], [3.598, 8.761, 4.352], [4.741, 10.105, 9.649], [7.791, 6.069, 9.061], [1.228, 9.007, 2.342], [0.934, 1.563, 1.687], [6.532, 9.743, 5.147], [10.365, 1.894, 5.756], [9.906, 9.727, 4.653], [4.304, 7.827, 0.652], [2.953, 8.18, 8.598], [7.336, 7.491, 1.031], [4.043, 6.056, 3.356], [1.971, 3.841, 7.024], [6.218, 3.902, 10.346], [6.411, 7.29, 6.647], [3.719, 4.282, 1.32], [7.769, 10.174, 10.374], [1.71, 8.838, 6.647], [1.764, 6.514, 0.251], [0.03, 5.201, 8.761], [5.329, 2.132, 5.497], [3.497, 6.345, 6.206], [7.918, 3.268, 4.312], [7.115, 6.108, 3.847], [1.723, 3.433, 10.003], [4.163, 2.308, 8.519], [3.257, 2.84, 3.162]]}}, "run_times": ["a learned potential's quench at 7 K/ps in LAMMPS, 4 melts to a run, 4 runs (398 atoms): 4,604 to 5,742 s each on 4 vCPUs (AMD EPYC).", "a learned potential's quench of 6 small cells in LAMMPS (80 atoms): 243 s on 4 vCPUs (AMD EPYC).", "r²SCAN relaxation, 6 runs (80 to 83 atoms): 16 to 62 s each on 16 vCPUs (AMD EPYC, Intel Xeon).", "r²SCAN single point, 6 runs (80 to 83 atoms): 6 to 21 s each on 16 vCPUs (AMD EPYC, Intel Xeon).", "HSE06 single point, 6 runs (80 to 83 atoms): 17 to 35 s each on 16 vCPUs (AMD EPYC, Intel Xeon)."]}